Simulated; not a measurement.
{"material": "P6₃/mmc Ti₂AlN(10-10) on Fm-3m CaTe(100)", "family": "metals on semiconductors and insulators", "design": {"substrate": "CaTe", "film": "Ti2AlN", "fit": 1}, "method": "One abrupt interface between two stoichiometric slabs in vacuum, at 0 K, with the film strained to the substrate. Indices are on the axes of each space group's standard setting. Each crystal was relaxed beforehand in r²SCAN+rVV10 in VASP. The learned potential PET-MAD ranked its faces and endings, and with D3 chose the arrangement, and but for magnetic metals and some other magnets set the film's thinning and inner displacements and each slab's far face, which DFT holds as they are. r²SCAN+rVV10 in our DFT code (PAW, 480 eV, dipole correction) relaxed up to 6 Å on each side of the interface, and the same atoms of each slab alone, for up to three pairs of endings. The values are those of the pair with the highest work of separation less the cost of its two cuts, which is the potential's less what the bare slabs gain in DFT. Band edges are those of the unstrained bulk crystals in HSE06, plus any spin–orbit shift from r²SCAN in VASP, lined up by the atoms' potentials in each slab's middle, and followed to the interface along any field there.", "check_against_measurements": {"summary": "The barriers were compared with published measurements on 249 pairs, whatever face was measured and with a pair's two barriers related by its measured gap, and were 0.45 eV off for electrons and 0.53 for holes (root mean square), with the largest misses on wide gaps. Their differences between two substrates under one metal beat predicting none, though for electrons only narrowly without the gaps of over 5 eV, but those between two metals on one substrate didn't: they were 0.44 eV off against 0.38, though 70% of those measured at 0.2 eV or more had the right sign. The works were compared with those of 62 pairs, mostly from liquid drops on ceramics or glass and then raised by 28% (the median by which the solid metals' calculated surface energies exceed their liquids' measured surface tensions), and were 0.76 J/m² too high on average, most of all on nitrides, SiC and diamond, and their differences were worse than predicting none (1.04 against 0.54 J/m²). The dipole is unchecked. Where two metals' barriers were calculated to differ by 0.65 eV or more, the measured difference was typically a third of that, so a ranking of metals is the calculation's, and may not hold in real contacts. The 25 electron barriers that were calculated at 0.6 eV or less, with 1.5 eV or more for holes, were 0.5 eV too low on average. About a fifth of the library was added after this comparison: most of its magnets, ordered alloys and semimetals, every crystal of over 24 atoms, and those with Pr, Nd or a noble gas. Eleven electron barriers with those metals, seven of them Cr's, were then 0.77 eV off, or 0.43 without Cr on BN, which was 2.2 eV too low. Three more were stopped unfinished.", "properties": {"electron barrier": {"bar": "missed, with an error in a change of substrate of 0.63 eV, against a bar of 0.40 and 1.31 for predicting no change", "least_change_taken_as_resolved": "0.65 eV"}, "hole barrier": {"bar": "missed, with an error in a change of substrate of 0.80 eV, against a bar of 0.40 and 1.71 for predicting no change", "least_change_taken_as_resolved": "0.8 eV"}}, "failed": {"a barrier's change between two metals on one substrate": "an error of 0.44 eV, against a bar of 0.40 and 0.38 for predicting no change", "work of separation": "an error in a change of 1.04 J/m², against a bar of 0.45 and 0.54 for predicting no change"}}, "known_limit": "Against measurements of liquid metals on crystals with a gap, this method's works of separation did worse than predicting no change. They are those of ideal, clean faces, and can be many times the measured ones, above all on diamond, SiC and nitrides. Our DFT code often warns that a k-mesh, which is shifted off Γ, lacks the crystal's symmetry. For 107 bulk crystals with that warning, the HSE06 gaps were within 0.1 eV of VASP's. Its effect on the slabs is untested.", "warnings": ["Nothing tests how far the two crystals would react in time, or whether this interface could be grown. Other faces, endings or oxygen contents can give very different values."], "substrate": {"formula": "CaTe", "space_group": "Fm-3m", "lattice_lengths_A": [6.36, 6.36, 6.36], "face": "(100)", "cells_in_the_ending": 1, "outer_planes_before_relaxing": "CaTe, CaTe at 3.2 Å", "on_the_relaxed_bare_face": "each element's outermost atom lies at a depth of 0.0 Å for Te and 0.2 Å for Ca", "hse06_gap_eV": 2.02, "r2scan_rvv10_gap_without_spin_orbit_coupling_eV": 1.9, "spin_orbit_coupling_included": true, "bare_ionisation_energy_eV": 4.66, "bare_electron_affinity_eV": 2.63}, "film": {"formula": "Ti2AlN", "space_group": "P6_3/mmc", "lattice_lengths_A": [2.975, 2.975, 13.605], "face": "(10-10)", "cells_in_the_ending": 1, "outer_planes_before_relaxing": "Al, Ti₂ at 0.9 Å, N₂ at 1.7 Å, Ti₂Al at 2.6 Å", "on_the_relaxed_bare_face": "each element's outermost atom lies at a depth of 0.0 Å for Al, 0.8 Å for Ti and 1.4 Å for N", "note": "The lattice lengths are the unstrained crystal's, and the bare levels the strained film's.", "bare_work_function_eV": 4.05}, "fit": "3 cells of Ti₂AlN(10-10) on 6 of CaTe(100), with [1-210] along [011], in 121.3 Å² and 192 atoms; the film is strained by +0.8% and −0.8% in the plane and +0.5% along its normal", "values": {"electron_barrier_eV": 0.39, "hole_barrier_eV": 1.63, "work_of_separation_J_per_m2": 0.61, "shortest_distance_across_A": 2.81, "interface_dipole_eV": 1.03}, "standard_errors": {}, "definitions": {"electron_barrier_eV": "The substrate's conduction edge less the Fermi level.", "hole_barrier_eV": "The Fermi level less the substrate's valence edge.", "work_of_separation_J_per_m2": "The energy to part the interface into two relaxed slabs, with the film still strained.", "shortest_distance_across_A": "The shortest distance between an atom of the substrate and one of the film.", "interface_dipole_eV": "How far joining raises the film's levels against the substrate's, from where a common vacuum level puts them."}, "search": ["the learned potential PET-MAD, with D3's dispersion, relaxed 32 placings, and has a work of separation of 0.84 J/m² for this one", "CaTe ends, before relaxing and in one cell of its face, in CaTe, CaTe at 3.2 Å", "Ti₂AlN ends, before relaxing and in one cell of its face, in Al, Ti₂ at 0.9 Å, N₂ at 1.7 Å, Ti₂Al at 2.6 Å"], "other_endings": [], "bonding": "shortest distance across 2.81 Å (Ti–Te, the film's atom first); contacts within 1.17 times their covalent radii and 0.7 Å of both atoms' shortest: Ti–Te 4.9 per nm² at 2.81–2.96 Å, Al–Ca 1.6 per nm² at 2.86 Å, Ti–Ca 3.3 per nm² at 3.61 Å", "structure": {"cell_A": [[8.994, 0.0, 0.0], [0.0, 13.491, 0.0], [0.0, 0.0, 44.8]], "symbols": "Ca Te Ca Te Ca Te Ca Te Ca Te Ca Te Ca Te Ca Te Ca Te Ca Te Ca Te Ca Te Ca Te Ca Te Ca Te Ca Te Ca Te Ca Te Ca Te Ca Te Ca Te Ca Te Ca Te Ca Te Ca Te Ca Te Ca Te Ca Te Ca Te Ca Te Ca Te Ca Te Ca Te Ca Te Ca Te Ca Te Al Ti Ti N N Ti Ti Al Ti Ti Al N N Ti Ti Al Ti Ti Al N N Ti Ti Al Ti Ti Al N N Ti Ti Al Ti Ti Al N N Ti Ti Al Al Ti Ti N N Ti Ti Al Ti Ti Al N N Ti Ti Al Ti Ti Al N N Ti Ti Al Ti Ti Al N N Ti Ti Al Ti Ti Al N N Ti Ti Al Al Ti Ti N N Ti Ti Al Ti Ti Al N N Ti Ti Al Ti Ti Al N N Ti Ti Al Ti Ti Al N N Ti Ti Al Ti Ti Al N N Ti Ti Al", "substrate_atoms": 72, "positions_from_the_learned_potential_A": [[2.25, 2.25, 7.07], [0.0, 13.49, 6.91], [0.01, 0.0, 10.11], [2.25, 2.25, 10.16], [2.25, 2.25, 13.32], [0.0, 0.0, 13.32], [0.0, 0.0, 16.5], [2.25, 2.25, 16.5], [2.25, 2.29, 19.62], [0.03, 13.49, 19.62], [8.94, 13.49, 22.66], [2.25, 2.33, 22.91], [2.25, 6.74, 7.07], [0.0, 4.5, 6.91], [0.01, 4.5, 10.11], [2.25, 6.75, 10.16], [2.25, 6.75, 13.32], [0.0, 4.5, 13.32], [0.0, 4.5, 16.5], [2.25, 6.75, 16.5], [2.25, 6.75, 19.74], [0.0, 4.51, 19.75], [8.96, 4.62, 22.94], [2.25, 6.75, 23.06], [2.25, 11.24, 7.07], [0.0, 8.99, 6.91], [0.01, 9.0, 10.11], [2.25, 11.24, 10.16], [2.25, 11.24, 13.32], [0.0, 8.99, 13.32], [0.0, 8.99, 16.5], [2.25, 11.24, 16.5], [2.25, 11.2, 19.62], [0.0, 8.98, 19.76], [8.95, 8.88, 22.97], [2.25, 11.16, 22.91], [6.75, 2.25, 7.07], [4.5, 13.49, 6.91], [4.5, 0.0, 10.11], [6.75, 2.25, 10.16], [6.75, 2.25, 13.32], [4.5, 0.0, 13.32], [4.5, 0.0, 16.5], [6.75, 2.25, 16.5], [6.74, 2.28, 19.56], [4.47, 13.49, 19.61], [4.54, 0.0, 22.65], [6.75, 2.34, 22.61], [6.75, 6.74, 7.07], [4.5, 4.5, 6.91], [4.5, 4.5, 10.11], [6.75, 6.75, 10.16], [6.75, 6.75, 13.32], [4.5, 4.5, 13.32], [4.5, 4.5, 16.5], [6.75, 6.75, 16.5], [6.75, 6.75, 19.73], [4.49, 4.51, 19.75], [4.54, 4.61, 22.96], [6.75, 6.74, 23.22], [6.75, 11.24, 7.07], [4.5, 8.99, 6.91], [4.5, 9.0, 10.11], [6.75, 11.24, 10.16], [6.75, 11.24, 13.32], [4.5, 8.99, 13.32], [4.5, 8.99, 16.5], [6.75, 11.24, 16.5], [6.75, 11.21, 19.56], [4.49, 8.98, 19.75], [4.54, 8.88, 22.96], [6.74, 11.15, 22.61], [8.24, 6.75, 37.89], [6.74, 9.0, 37.17], [6.74, 4.49, 37.17], [8.24, 3.31, 36.54], [8.24, 10.18, 36.55], [6.74, 11.27, 35.63], [6.74, 2.22, 35.63], [6.74, 6.75, 35.53], [5.24, 8.98, 34.75], [5.24, 4.52, 34.75], [5.24, 0.0, 34.73], [6.74, 3.35, 33.9], [6.74, 10.15, 33.9], [8.24, 11.28, 33.03], [8.24, 2.22, 33.03], [8.24, 6.75, 33.03], [6.74, 8.98, 32.19], [6.74, 4.52, 32.19], [6.74, 0.0, 32.19], [8.24, 3.38, 31.33], [8.24, 10.12, 31.33], [6.74, 11.27, 30.42], [6.74, 2.23, 30.42], [6.74, 6.75, 30.46], [5.25, 8.97, 29.61], [5.24, 4.53, 29.61], [5.22, 0.0, 29.83], [6.74, 3.42, 28.71], [6.74, 10.08, 28.71], [8.24, 11.26, 27.85], [8.24, 2.24, 27.85], [8.23, 6.75, 27.92], [6.74, 8.97, 26.96], [6.74, 4.53, 26.96], [6.74, 0.0, 27.64], [5.22, 3.49, 26.02], [5.22, 10.01, 26.03], [6.74, 11.21, 25.37], [6.74, 2.28, 25.38], [5.24, 13.49, 25.51], [2.24, 6.75, 37.89], [0.75, 9.0, 37.17], [0.74, 4.49, 37.17], [2.24, 3.31, 36.54], [2.24, 10.18, 36.55], [0.74, 11.27, 35.63], [0.75, 2.22, 35.63], [0.74, 6.75, 35.53], [8.24, 8.98, 34.75], [8.24, 4.52, 34.75], [8.24, 0.0, 34.73], [0.74, 3.35, 33.9], [0.74, 10.15, 33.9], [2.24, 11.28, 33.03], [2.24, 2.22, 33.03], [2.24, 6.75, 33.03], [0.74, 8.98, 32.19], [0.74, 4.52, 32.19], [0.74, 0.0, 32.19], [2.24, 3.38, 31.33], [2.24, 10.12, 31.33], [0.74, 11.27, 30.44], [0.74, 2.23, 30.44], [0.74, 6.75, 30.46], [8.23, 8.97, 29.61], [8.23, 4.53, 29.61], [8.26, 0.01, 29.83], [0.74, 3.42, 28.73], [0.74, 10.08, 28.74], [2.24, 11.25, 27.91], [2.24, 2.25, 27.91], [2.25, 6.75, 27.94], [0.75, 8.96, 27.01], [0.74, 4.54, 27.01], [0.78, 0.0, 27.59], [8.26, 3.49, 26.03], [8.26, 10.01, 26.02], [0.78, 11.22, 25.46], [0.78, 2.28, 25.46], [8.24, 13.49, 25.51], [5.24, 6.75, 37.89], [3.75, 9.0, 37.17], [3.74, 4.49, 37.17], [5.24, 3.31, 36.54], [5.24, 10.18, 36.55], [3.74, 11.27, 35.63], [3.74, 2.22, 35.63], [3.74, 6.75, 35.53], [2.24, 8.98, 34.75], [2.24, 4.52, 34.75], [2.24, 0.0, 34.73], [3.74, 3.35, 33.9], [3.74, 10.15, 33.9], [5.24, 11.28, 33.03], [5.24, 2.22, 33.03], [5.24, 6.75, 33.03], [3.74, 8.98, 32.19], [3.74, 4.52, 32.19], [3.74, 0.0, 32.19], [5.24, 3.38, 31.33], [5.24, 10.12, 31.33], [3.74, 11.27, 30.44], [3.74, 2.23, 30.44], [3.75, 6.75, 30.46], [2.24, 8.96, 29.63], [2.24, 4.54, 29.63], [2.24, 0.01, 29.83], [3.75, 3.42, 28.73], [3.75, 10.08, 28.74], [5.24, 11.26, 27.85], [5.24, 2.24, 27.85], [5.25, 6.75, 27.92], [3.74, 8.96, 27.01], [3.74, 4.54, 27.01], [3.71, 0.0, 27.59], [2.24, 3.48, 26.15], [2.24, 10.02, 26.16], [3.71, 11.22, 25.46], [3.71, 2.28, 25.46], [2.25, 0.0, 25.38]], "relaxed_positions_A": [[2.25, 2.25, 7.07], [0.0, 13.49, 6.91], [0.01, 0.0, 10.11], [2.25, 2.25, 10.16], [2.25, 2.25, 13.32], [0.0, 0.0, 13.32], [0.0, 0.0, 16.5], [2.25, 2.25, 16.5], [2.25, 2.28, 19.65], [0.03, 13.49, 19.6], [8.91, 13.49, 22.65], [2.25, 2.34, 22.94], [2.25, 6.74, 7.07], [0.0, 4.5, 6.91], [0.01, 4.5, 10.11], [2.25, 6.75, 10.16], [2.25, 6.75, 13.32], [0.0, 4.5, 13.32], [0.0, 4.5, 16.5], [2.25, 6.75, 16.5], [2.25, 6.75, 19.75], [0.01, 4.51, 19.68], [8.95, 4.59, 22.85], [2.25, 6.75, 23.03], [2.25, 11.24, 7.07], [0.0, 8.99, 6.91], [0.01, 9.0, 10.11], [2.25, 11.24, 10.16], [2.25, 11.24, 13.32], [0.0, 8.99, 13.32], [0.0, 8.99, 16.5], [2.25, 11.24, 16.5], [2.25, 11.21, 19.65], [0.01, 8.98, 19.68], [8.95, 8.91, 22.86], [2.25, 11.15, 22.94], [6.75, 2.25, 7.07], [4.5, 13.49, 6.91], [4.5, 0.0, 10.11], [6.75, 2.25, 10.16], [6.75, 2.25, 13.32], [4.5, 0.0, 13.32], [4.5, 0.0, 16.5], [6.75, 2.25, 16.5], [6.75, 2.27, 19.58], [4.47, 13.49, 19.6], [4.58, 0.0, 22.65], [6.75, 2.37, 22.6], [6.75, 6.74, 7.07], [4.5, 4.5, 6.91], [4.5, 4.5, 10.11], [6.75, 6.75, 10.16], [6.75, 6.75, 13.32], [4.5, 4.5, 13.32], [4.5, 4.5, 16.5], [6.75, 6.75, 16.5], [6.75, 6.75, 19.74], [4.49, 4.51, 19.68], [4.54, 4.58, 22.86], [6.75, 6.75, 23.05], [6.75, 11.24, 7.07], [4.5, 8.99, 6.91], [4.5, 9.0, 10.11], [6.75, 11.24, 10.16], [6.75, 11.24, 13.32], [4.5, 8.99, 13.32], [4.5, 8.99, 16.5], [6.75, 11.24, 16.5], [6.75, 11.22, 19.58], [4.49, 8.98, 19.68], [4.54, 8.91, 22.86], [6.75, 11.12, 22.6], [8.24, 6.75, 37.95], [6.75, 9.0, 37.22], [6.75, 4.49, 37.22], [8.24, 3.31, 36.6], [8.24, 10.18, 36.6], [6.74, 11.27, 35.68], [6.75, 2.22, 35.68], [6.74, 6.75, 35.58], [5.24, 8.98, 34.8], [5.24, 4.52, 34.8], [5.25, 0.0, 34.79], [6.74, 3.35, 33.95], [6.74, 10.15, 33.95], [8.24, 11.28, 33.09], [8.24, 2.22, 33.08], [8.24, 6.75, 33.09], [6.74, 8.98, 32.24], [6.74, 4.52, 32.24], [6.74, 0.0, 32.24], [8.24, 3.38, 31.38], [8.24, 10.12, 31.38], [6.74, 11.27, 30.5], [6.74, 2.23, 30.5], [6.74, 6.75, 30.54], [5.25, 8.96, 29.67], [5.25, 4.54, 29.67], [5.24, 0.0, 29.83], [6.74, 3.42, 28.78], [6.74, 10.08, 28.78], [8.24, 11.26, 27.93], [8.24, 2.24, 27.93], [8.23, 6.75, 27.98], [6.74, 8.97, 27.04], [6.74, 4.53, 27.04], [6.74, 0.0, 27.56], [5.23, 3.49, 26.1], [5.23, 10.01, 26.1], [6.74, 11.22, 25.41], [6.74, 2.28, 25.41], [5.22, 13.49, 25.43], [2.25, 6.75, 37.95], [0.75, 9.0, 37.22], [0.75, 4.49, 37.22], [2.25, 3.31, 36.6], [2.25, 10.18, 36.6], [0.75, 11.27, 35.68], [0.75, 2.22, 35.68], [0.75, 6.75, 35.58], [8.24, 8.98, 34.8], [8.24, 4.52, 34.8], [8.25, 0.0, 34.79], [0.75, 3.35, 33.95], [0.75, 10.15, 33.95], [2.25, 11.28, 33.09], [2.25, 2.22, 33.08], [2.25, 6.75, 33.09], [0.75, 8.98, 32.24], [0.75, 4.52, 32.24], [0.75, 0.0, 32.24], [2.25, 3.38, 31.38], [2.25, 10.12, 31.38], [0.74, 11.27, 30.5], [0.75, 2.23, 30.5], [0.74, 6.75, 30.53], [8.23, 8.96, 29.67], [8.23, 4.54, 29.67], [8.24, 0.0, 29.83], [0.74, 3.42, 28.8], [0.74, 10.08, 28.8], [2.25, 11.25, 27.97], [2.25, 2.25, 27.97], [2.25, 6.75, 27.99], [0.74, 8.96, 27.09], [0.74, 4.54, 27.09], [0.77, 0.0, 27.58], [8.26, 3.49, 26.1], [8.26, 10.01, 26.1], [0.78, 11.21, 25.51], [0.78, 2.29, 25.51], [8.27, 13.49, 25.43], [5.25, 6.75, 37.95], [3.75, 9.0, 37.22], [3.75, 4.49, 37.22], [5.25, 3.31, 36.6], [5.25, 10.18, 36.6], [3.75, 11.27, 35.68], [3.75, 2.22, 35.68], [3.75, 6.75, 35.58], [2.25, 8.98, 34.8], [2.25, 4.52, 34.8], [2.25, 0.0, 34.79], [3.75, 3.35, 33.95], [3.75, 10.15, 33.95], [5.24, 11.28, 33.09], [5.24, 2.22, 33.08], [5.24, 6.75, 33.09], [3.75, 8.98, 32.24], [3.74, 4.52, 32.24], [3.74, 0.0, 32.24], [5.24, 3.38, 31.38], [5.24, 10.12, 31.38], [3.75, 11.27, 30.5], [3.75, 2.23, 30.5], [3.75, 6.75, 30.53], [2.25, 8.95, 29.68], [2.25, 4.55, 29.68], [2.25, 0.0, 29.85], [3.75, 3.42, 28.8], [3.75, 10.08, 28.8], [5.25, 11.26, 27.93], [5.25, 2.24, 27.93], [5.25, 6.75, 27.98], [3.75, 8.96, 27.09], [3.75, 4.54, 27.09], [3.72, 0.0, 27.58], [2.25, 3.5, 26.21], [2.25, 10.0, 26.21], [3.71, 11.21, 25.51], [3.71, 2.29, 25.51], [2.25, 0.0, 25.38]], "largest_force_eV_per_A": 0.03}, "run_times": ["structure search with the learned potential PET-MAD and D3 (192 atoms): 265 s on 16 vCPUs (AMD EPYC).", "r²SCAN+rVV10 potentials and edges of a bulk crystal in our DFT code (2 atoms): 4 s on 16 vCPUs (AMD EPYC).", "HSE06 band edges of a bulk crystal in our DFT code (2 atoms): 4 s on 16 vCPUs (AMD EPYC).", "r²SCAN+rVV10 relaxation of a slab in our DFT code, 3 runs (72 to 192 atoms): 78 to 913 s each on 16 vCPUs (AMD EPYC, Intel Xeon).", "r²SCAN+rVV10 single point of a slab in our DFT code (192 atoms): 857 s on 60 vCPUs (AMD EPYC).", "r²SCAN+rVV10 single point of a slab in our DFT code, 2 runs (72 to 120 atoms): 166 to 205 s each on 16 vCPUs (AMD EPYC)."]}